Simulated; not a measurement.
{"series": "Wet etching by water, helped by H₃PO₄, with 3 further water molecules: Si–H, with SiH₃ or OSiH₃ on the centre", "what_changes": "the number of OSiH₃ groups on the centre", "about": "These values are gathered from the members' own records, and the series may have further members that aren't given here. A pair of members is compared in the methods that have both. The methods disagree on it if two put it in opposite orders, each by more than any stated margin, and it's otherwise too close to tell if one is within that margin. Signs are counted likewise. A percentage is null where the mean size is within the margin. Agreement between methods doesn't show that they're right.", "quantities": [{"quantity": "the free-energy barrier at 25 °C, in kJ/mol, as the largest rise from the separate reactants, their complex or an intermediate", "methods_and_checks": ["Each cluster is a free molecule, whose name gives the bond that breaks after a dash, or as atoms 1 and 2 of its SMILES, and one step's rate isn't a film's etch rate. The functionals' values are def2-TZVPD single points by PySCF 2.15.1, in SMD water unless another continuum is named, on B3LYP-D4's structures, which a learned potential proposed, and with B3LYP-D4's vibrations. Any CCSD(T) is Psi4 1.11's DLPNO, with MP2's correction to the basis limit and ωB97M-V's solvation. The separate reactants are the cluster alone, and the etchant with its waters, each at 1 mol/L but for water, which is pure. Every method's barrier is along the path whose top is the lowest found by ωB97M-V, though it may start from a minimum beside that path, and every method's highest free energy is on that same path, which needn't be the lowest by the other methods. These calculations missed their check against measurements. ωB97M-V's barriers are 13 kJ/mol (17%) off on average for molecules in water, and order 49 of 53 clearly different pairs rightly, but its differences are about as far off as the measured ones are large. Against films' etch rates it's 27 kJ/mol (30%) off for Si, Ge and their compounds, and 44 (54%) too low for metals' oxides. It orders only 24 of 35 clear pairs of films rightly, and wrongly makes nitride faster than silica in dilute HF, and Ge slower than Si in H₂O₂.", "Water's own path also runs in such a bath, so a barrier above water's doesn't mean that this etchant slows the step."], "members": [{"member": "Si(SiH₃)₃–H", "note": "Direct.", "ωB97M-V": 148.3, "PBE0-D3(BJ)": 140.5, "r²SCAN-D4": 133.2, "LC-ωPBE-D3(BJ)": 144.3, "ωB97M-V in C-PCM": 157.5}, {"member": "Si(OSiH₃)(SiH₃)₂–H", "note": "Associative.", "ωB97M-V": 104.2, "PBE0-D3(BJ)": 92.4, "r²SCAN-D4": 86.1, "LC-ωPBE-D3(BJ)": 97.8, "ωB97M-V in C-PCM": 115.3}, {"member": "Si(OSiH₃)₂(SiH₃)–H", "note": "Associative.", "ωB97M-V": 103.0, "PBE0-D3(BJ)": 91.6, "r²SCAN-D4": 79.2, "LC-ωPBE-D3(BJ)": 101.0, "ωB97M-V in C-PCM": 106.8}, {"member": "Si(OSiH₃)₃–H", "note": "Associative.", "ωB97M-V": 113.7, "PBE0-D3(BJ)": 103.7, "r²SCAN-D4": 90.3, "LC-ωPBE-D3(BJ)": 108.3, "ωB97M-V in C-PCM": 112.8}], "agreement": {"margin": 4.0, "all methods": {"on_each_member's_sign": {"agree": 4, "disagree": 0}, "on_each_pair's_order": {"agree": 4, "disagree": 0, "too_close_to_tell": 2}}, "PBE0-D3(BJ) against ωB97M-V": {"on_each_member's_sign": {"agree": 4, "disagree": 0}, "on_each_pair's_order": {"agree": 5, "disagree": 0, "too_close_to_tell": 1}, "mean_difference": -10.3, "mean_absolute_difference_as_percent_of_the_mean_size": 8.7, "mean_absolute_difference_in_changes_between_members_as_percent_of_their_mean_size": 9.2}, "r²SCAN-D4 against ωB97M-V": {"on_each_member's_sign": {"agree": 4, "disagree": 0}, "on_each_pair's_order": {"agree": 5, "disagree": 0, "too_close_to_tell": 1}, "mean_difference": -20.1, "mean_absolute_difference_as_percent_of_the_mean_size": 17.1, "mean_absolute_difference_in_changes_between_members_as_percent_of_their_mean_size": 21.6}, "LC-ωPBE-D3(BJ) against ωB97M-V": {"on_each_member's_sign": {"agree": 4, "disagree": 0}, "on_each_pair's_order": {"agree": 5, "disagree": 0, "too_close_to_tell": 1}, "mean_difference": -4.45, "mean_absolute_difference_as_percent_of_the_mean_size": 3.8, "mean_absolute_difference_in_changes_between_members_as_percent_of_their_mean_size": 10.0}, "ωB97M-V in C-PCM against ωB97M-V": {"on_each_member's_sign": {"agree": 4, "disagree": 0}, "on_each_pair's_order": {"agree": 4, "disagree": 0, "too_close_to_tell": 2}, "mean_difference": 5.8, "mean_absolute_difference_as_percent_of_the_mean_size": 5.3, "mean_absolute_difference_in_changes_between_members_as_percent_of_their_mean_size": 28.5}}}, {"quantity": "the path's highest free energy above the separate reactants at 25 °C, in kJ/mol", "methods_and_checks": ["Each cluster is a free molecule, whose name gives the bond that breaks after a dash, or as atoms 1 and 2 of its SMILES, and one step's rate isn't a film's etch rate. The functionals' values are def2-TZVPD single points by PySCF 2.15.1, in SMD water unless another continuum is named, on B3LYP-D4's structures, which a learned potential proposed, and with B3LYP-D4's vibrations. Any CCSD(T) is Psi4 1.11's DLPNO, with MP2's correction to the basis limit and ωB97M-V's solvation. The separate reactants are the cluster alone, and the etchant with its waters, each at 1 mol/L but for water, which is pure. Every method's barrier is along the path whose top is the lowest found by ωB97M-V, though it may start from a minimum beside that path, and every method's highest free energy is on that same path, which needn't be the lowest by the other methods. These calculations missed their check against measurements. ωB97M-V's barriers are 13 kJ/mol (17%) off on average for molecules in water, and order 49 of 53 clearly different pairs rightly, but its differences are about as far off as the measured ones are large. Against films' etch rates it's 27 kJ/mol (30%) off for Si, Ge and their compounds, and 44 (54%) too low for metals' oxides. It orders only 24 of 35 clear pairs of films rightly, and wrongly makes nitride faster than silica in dilute HF, and Ge slower than Si in H₂O₂.", "Water's own path also runs in such a bath, so a barrier above water's doesn't mean that this etchant slows the step."], "members": [{"member": "Si(SiH₃)₃–H", "ωB97M-V": 148.3, "PBE0-D3(BJ)": 140.5, "r²SCAN-D4": 133.2, "LC-ωPBE-D3(BJ)": 144.3, "ωB97M-V in C-PCM": 157.5}, {"member": "Si(OSiH₃)(SiH₃)₂–H", "ωB97M-V": 104.2, "PBE0-D3(BJ)": 92.4, "r²SCAN-D4": 86.1, "LC-ωPBE-D3(BJ)": 97.8, "ωB97M-V in C-PCM": 115.3}, {"member": "Si(OSiH₃)₂(SiH₃)–H", "ωB97M-V": 103.0, "PBE0-D3(BJ)": 91.6, "r²SCAN-D4": 79.2, "LC-ωPBE-D3(BJ)": 101.0, "ωB97M-V in C-PCM": 106.8}, {"member": "Si(OSiH₃)₃–H", "ωB97M-V": 113.7, "PBE0-D3(BJ)": 103.7, "r²SCAN-D4": 90.3, "LC-ωPBE-D3(BJ)": 108.3, "ωB97M-V in C-PCM": 112.8}], "agreement": {"margin": 4.0, "all methods": {"on_each_member's_sign": {"agree": 4, "disagree": 0}, "on_each_pair's_order": {"agree": 4, "disagree": 0, "too_close_to_tell": 2}}, "PBE0-D3(BJ) against ωB97M-V": {"on_each_member's_sign": {"agree": 4, "disagree": 0}, "on_each_pair's_order": {"agree": 5, "disagree": 0, "too_close_to_tell": 1}, "mean_difference": -10.3, "mean_absolute_difference_as_percent_of_the_mean_size": 8.7, "mean_absolute_difference_in_changes_between_members_as_percent_of_their_mean_size": 9.2}, "r²SCAN-D4 against ωB97M-V": {"on_each_member's_sign": {"agree": 4, "disagree": 0}, "on_each_pair's_order": {"agree": 5, "disagree": 0, "too_close_to_tell": 1}, "mean_difference": -20.1, "mean_absolute_difference_as_percent_of_the_mean_size": 17.1, "mean_absolute_difference_in_changes_between_members_as_percent_of_their_mean_size": 21.6}, "LC-ωPBE-D3(BJ) against ωB97M-V": {"on_each_member's_sign": {"agree": 4, "disagree": 0}, "on_each_pair's_order": {"agree": 5, "disagree": 0, "too_close_to_tell": 1}, "mean_difference": -4.45, "mean_absolute_difference_as_percent_of_the_mean_size": 3.8, "mean_absolute_difference_in_changes_between_members_as_percent_of_their_mean_size": 10.0}, "ωB97M-V in C-PCM against ωB97M-V": {"on_each_member's_sign": {"agree": 4, "disagree": 0}, "on_each_pair's_order": {"agree": 4, "disagree": 0, "too_close_to_tell": 2}, "mean_difference": 5.8, "mean_absolute_difference_as_percent_of_the_mean_size": 5.3, "mean_absolute_difference_in_changes_between_members_as_percent_of_their_mean_size": 28.5}}}]}